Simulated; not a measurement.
{"property": "energy of a planar fault in a random alloy", "host": "Ru", "host_structure": "hcp", "alloy": "Ru(1−x)W(x) at x = 0.083", "fault": "midpoint of the slip by 1/3[1 -1 0 0] on (0 0 0 1)", "series": ["The midpoint of the slip by 1/3[1 -1 0 0] on (0 0 0 1) in hcp Ru(1−x)W(x)", "The midpoint of the slip by 1/3[1 -1 0 0] on (0 0 0 1) in hcp Ru with a guest on a twelfth of the sites of Ru"], "definition": "The energy is the excess over the same cell before it slips, for each unit of area. The midpoint lies at or near the top of the slip's barrier. It's the mean over six planes, each slipped in turn, with no atoms changing places, and so with no segregation. The alloy is taken as random, in the host's structure, and needn't be stable so.", "method": "r²SCAN, with plane waves and PAW, in a leaning periodic cell of 72 atoms with no vacuum, and one fault in its 13 Å. The cell is a special quasirandom one of our own making, with as many guests in each plane, annealed so that their pairs, and the changes in those on slipping, are near a random alloy's. Its volume and c/a and atoms were relaxed. After each slip the atoms and the cell's height relaxed again, with each atomic plane's centre held sideways. The plane waves faded out smoothly about a cutoff of 450 eV, with Gaussian smearing of 0.2 eV, and energies are taken to zero width. It was relaxed on 3×3×2 k-points, and its energy is on 6×6×4. The DFT code's search for lower electronic states ran on each final structure, on the coarser mesh, and included magnetic ones. PBEsol and RPBE repeated every slip as single points on r²SCAN's structures, at 360 and 360 eV. The structures were scaled by 0.996 for PBEsol and 1.011 for RPBE, which brings the pure host to that functional's own volume. There is no spin–orbit coupling, and no vibration or temperature. r²SCAN took 3 such cells, from different seeds, and the energy is their mean. The other methods took the first alone, and add r²SCAN's change from that to the mean. The details below are the first's.", "known_errors": "The energy of slip hasn't been checked against measurements. Denser k-meshes moved three metallic alloys' energies by about 2 mJ/m² or less, which is up to a third of a small one. Six pure metals in this short cell were within 3 mJ/m² of their own records, which is 16% for Ag. Dilute cells from different seeds can be alike, and then understate the error. ", "fault_energy_mJ_per_m2": {"r2SCAN": 921, "PBEsol": 949, "RPBE": 829}, "agreement": "The methods agree on the sign. They span 120, or 13% of their mean size.", "by_cell_r2SCAN_mJ_per_m2": [925, 918, 918], "by_slip_mJ_per_m2": {"r2SCAN": [936, 916, 930, 941, 904, 923], "PBEsol": [963, 946, 956, 970, 933, 951], "RPBE": [843, 826, 837, 849, 815, 832]}, "standard_deviation_of_single_slips_r2SCAN_mJ_per_m2": 13.6, "at_the_fault_r2SCAN": {"on_the_coarser_mesh_mJ_per_m2": 972, "expansion_along_the_normal_ang": 0.1, "bonds_across_a_plane": {"Ru–Ru": {"count": 20.2, "mean_ang": 2.681}, "Ru–W": {"count": 3.8, "mean_ang": 2.673}, "W–W": {"count": 0.2, "mean_ang": 2.735}}}, "before_the_slip_r2SCAN": {"a_ang": 2.717, "c_ang": 4.285, "a_over_the_host's": 1.0046, "bonds_in_the_cell": {"Ru–Ru": {"count": 361.0, "mean_ang": 2.684}, "Ru–W": {"count": 70.0, "mean_ang": 2.694}, "W–W": {"count": 1.0, "mean_ang": 2.753}}, "mean_bader_charges_e": {"Ru": -0.08, "W": 0.87}, "cell_ang": [[8.15, -4.705, 0.0], [0.0, 9.411, 0.0], [0.0, 0.0, 12.855]], "atoms_ang": ["Ru 1.329 0.796 1.073", "Ru 2.713 3.161 1.065", "Ru 4.098 0.779 1.072", "Ru 5.422 3.127 1.078", "Ru 6.782 0.786 1.067", "W 0.001 7.844 1.065", "Ru 1.375 5.485 1.073", "Ru 2.719 -1.586 1.079", "Ru 4.063 5.499 1.065", "Ru 5.437 -1.565 1.069", "Ru 6.803 -3.905 1.070", "Ru 0.008 3.130 1.074", "W 2.714 1.573 3.193", "Ru 4.083 3.934 3.214", "Ru 5.456 1.573 3.208", "Ru 6.792 3.919 3.210", "Ru 0.003 6.269 3.221", "Ru 1.366 -0.795 3.225", "Ru 2.719 6.267 3.210", "Ru 4.068 -0.806 3.226", "Ru 5.432 -3.146 3.210", "Ru 6.798 -0.775 3.207", "Ru -0.017 1.581 3.221", "Ru 1.339 3.927 3.223", "Ru 1.342 0.793 5.372", "Ru 2.707 3.143 5.362", "Ru 4.059 0.789 5.342", "W 5.419 3.128 5.363", "Ru 6.798 0.785 5.357", "Ru 0.008 7.834 5.348", "Ru 1.363 5.494 5.367", "Ru 2.700 -1.586 5.358", "Ru 4.070 5.503 5.347", "Ru 5.445 -1.572 5.363", "Ru 6.799 -3.902 5.356", "Ru -0.005 3.127 5.347", "Ru 2.704 1.574 7.498", "Ru 4.080 3.930 7.504", "Ru 5.455 1.577 7.505", "Ru 6.793 3.921 7.500", "Ru -0.002 6.271 7.500", "Ru 1.346 -0.780 7.503", "Ru 2.716 6.258 7.499", "W 4.061 -0.788 7.448", "Ru 5.426 -3.149 7.498", "Ru 6.797 -0.771 7.500", "Ru -0.009 1.577 7.500", "Ru 1.346 3.920 7.499", "Ru 1.350 0.789 9.628", "Ru 2.721 3.143 9.644", "Ru 4.083 0.792 9.639", "Ru 5.424 3.126 9.630", "Ru 6.790 0.799 9.642", "Ru 0.010 7.836 9.655", "Ru 1.369 5.491 9.632", "Ru 2.716 -1.590 9.635", "Ru 4.064 5.493 9.646", "W 5.453 -1.577 9.689", "Ru 6.806 -3.916 9.637", "Ru 0.012 3.125 9.641", "W 2.717 1.566 11.806", "Ru 4.098 3.930 11.776", "Ru 5.452 1.583 11.785", "Ru 6.786 3.922 11.781", "Ru 0.004 6.263 11.777", "Ru 1.372 -0.799 11.773", "Ru 2.717 6.271 11.792", "Ru 4.058 -0.805 11.782", "Ru 5.437 -3.159 11.796", "Ru 6.813 -0.779 11.796", "Ru -0.010 1.583 11.776", "Ru 1.339 3.926 11.778"]}, "run_times": ["r²SCAN relaxation of the perfect crystal, in the DFT code (2 atoms): 19 s on 8 vCPUs (AMD EPYC).", "r²SCAN relaxation and single point of the perfect alloy, in the DFT code, 3 runs (72 atoms): 679 to 806 s each on 16 vCPUs (AMD EPYC).", "r²SCAN relaxation and single point of the alloy, slipped on one plane, in the DFT code, 18 runs (72 atoms): 617 to 685 s each on 16 vCPUs (AMD EPYC).", "PBEsol search for the perfect crystal's volume, in the DFT code (2 atoms): 7 s on 8 vCPUs (AMD EPYC).", "PBEsol single points on r²SCAN's structures, in the DFT code, 7 runs (72 atoms): 203 to 240 s each on 16 vCPUs (AMD EPYC).", "RPBE search for the perfect crystal's volume, in the DFT code (2 atoms): 9 s on 8 vCPUs (AMD EPYC).", "RPBE single points on r²SCAN's structures, in the DFT code, 7 runs (72 atoms): 206 to 364 s each on 16 vCPUs (AMD EPYC)."]}